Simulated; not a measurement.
{"material": "P-3m1 CaMg₂As₂(0001) on Fm-3m Rb₂PbCl₆(111)", "family": "junctions of semiconductors and insulators", "design": {"substrate": "Rb2PbCl6", "film": "CaMg2As2", "fit": 1}, "method": "One abrupt interface between two stoichiometric slabs in vacuum, at 0 K, with the film strained to the substrate. Indices are on the axes of each space group's standard setting. Each crystal was relaxed beforehand in r²SCAN+rVV10 in VASP. The learned potential PET-MAD ranked its faces and endings, and with D3 chose the arrangement, and but for magnetic metals and some other magnets set the film's thinning and inner displacements and each slab's far face, which DFT holds as they are. r²SCAN+rVV10 in our DFT code (PAW, 480 eV, dipole correction) relaxed up to 6 Å on each side of the interface, and the same atoms of each slab alone, for up to three pairs of endings. The values are those of the pair with the highest work of separation less the cost of its two cuts, which is the potential's less what the bare slabs gain in DFT. Band edges are those of the unstrained bulk crystals in HSE06, plus any spin–orbit shift from r²SCAN in VASP, lined up by the atoms' potentials in each slab's middle, and followed to the interface along any field there.", "check_against_measurements": {"summary": "The valence offsets were compared with published measurements on 103 pairs, whatever face was measured, and the conduction offsets on 40, many of them derived from measured gaps. They were 0.91 and 0.93 eV off (root mean square). Half of the valence offsets were within 0.38 eV, but 19 missed by over 1 eV, and the worst by 3.9 eV. Sorted afterwards, those with a face that is said to be made neutral by a partly filled plane, or with a warning of a field, did no better than predicting no change, and those with a gap of over 6 eV were about 1.2 eV off. The work and the dipole are unchecked. About a fifth of the library was added after this comparison: most of its magnets, ordered alloys and semimetals, every crystal of over 24 atoms, and those with Pr, Nd or a noble gas.", "properties": {"valence offset": {"bar": "missed, with a mean error in a change of 0.92 eV, against a bar of 0.35 and 1.76 for predicting no change", "least_change_taken_as_resolved": "0.95 eV"}, "conduction offset": {"bar": "missed, with a mean error in a change of 0.70 eV, against a bar of 0.35 and 1.42 for predicting no change", "least_change_taken_as_resolved": "0.95 eV"}}}, "known_limit": "Our DFT code often warns that a k-mesh, which is shifted off Γ, lacks the crystal's symmetry. For 107 bulk crystals with that warning, the HSE06 gaps were within 0.1 eV of VASP's. Its effect on the slabs is untested.", "warnings": ["Nothing tests how far the two crystals would react in time, or whether this interface could be grown. Other faces, endings or oxygen contents can give very different values."], "caution": "Some of these results are doubtful; see the notes after them.", "substrate": {"formula": "Rb2PbCl6", "space_group": "Fm-3m", "lattice_lengths_A": [10.141, 10.141, 10.141], "face": "(111)", "cells_in_the_ending": 1, "outer_planes_before_relaxing": "RbCl₃, Pb at 1.5 Å, RbCl₃ at 2.9 Å", "on_the_relaxed_bare_face": "each element's outermost atom lies at a depth of 0.0 Å for Cl, 0.3 Å for Rb and 1.4 Å for Pb", "hse06_gap_eV": 2.28, "r2scan_rvv10_gap_without_spin_orbit_coupling_eV": 1.46, "spin_orbit_coupling_included": true, "bare_ionisation_energy_eV": 7.91, "bare_electron_affinity_eV": 5.63}, "film": {"formula": "CaMg2As2", "space_group": "P-3m1", "lattice_lengths_A": [4.335, 4.335, 7.099], "face": "(0001)", "cells_in_the_ending": 1, "outer_planes_before_relaxing": "Mg, As at 0.8 Å, Ca at 2.6 Å", "on_the_relaxed_bare_face": "each element's outermost atom lies at a depth of 0.0 Å for Mg, 0.8 Å for As and 2.6 Å for Ca", "note": "The lattice lengths are the unstrained crystal's, and the bare levels the strained film's.", "hse06_gap_eV": 1.84, "r2scan_rvv10_gap_without_spin_orbit_coupling_eV": 1.64, "spin_orbit_coupling_included": true, "bare_ionisation_energy_eV": 3.34, "bare_electron_affinity_eV": 1.5}, "fit": "3 cells of CaMg₂As₂(0001) on 1 of Rb₂PbCl₆(111), with [01-10] along [10-1], in 44.5 Å² and 81 atoms; the film is strained by −4.5% and −4.5% in the plane and +2.7% along its normal", "values": {"valence_offset_eV": 1.52, "conduction_offset_eV": 1.08, "work_of_separation_J_per_m2": 1.3, "shortest_distance_across_A": 2.28, "interface_dipole_eV": -3.05, "alignment": "staggered (type II), with the lower conduction edge in Rb₂PbCl₆ and the higher valence edge in CaMg₂As₂"}, "standard_errors": {}, "definitions": {"valence_offset_eV": "The film's valence edge less the substrate's.", "conduction_offset_eV": "The film's conduction edge less the substrate's.", "work_of_separation_J_per_m2": "The energy to part the interface into two relaxed slabs, with the film still strained.", "shortest_distance_across_A": "The shortest distance between an atom of the substrate and one of the film.", "interface_dipole_eV": "How far joining raises the film's levels against the substrate's, from where a common vacuum level puts them."}, "search": ["the learned potential PET-MAD, with D3's dispersion, relaxed 32 placings, and has a work of separation of 1.47 J/m² for this one", "Rb₂PbCl₆ ends, before relaxing and in one cell of its face, in RbCl₃, Pb at 1.5 Å, RbCl₃ at 2.9 Å", "CaMg₂As₂ ends, before relaxing and in one cell of its face, in Mg, As at 0.8 Å, Ca at 2.6 Å"], "other_endings": [], "bonding": "shortest distance across 2.28 Å (Mg–Cl, the film's atom first); contacts within 1.17 times their covalent radii and 0.7 Å of both atoms' shortest: Mg–Cl 6.7 per nm² at 2.28 Å", "structure": {"cell_A": [[7.171, 0.0, 0.0], [-3.585, 6.21, 0.0], [0.0, 0.0, 57.6]], "symbols": "Rb Cl Cl Cl Pb Cl Cl Cl Rb Rb Cl Cl Cl Pb Cl Cl Cl Rb Rb Cl Cl Cl Pb Cl Cl Cl Rb Rb Cl Cl Cl Pb Cl Cl Cl Rb Mg As Ca As Mg Mg As Ca As Mg Mg As Ca As Mg Mg As Ca As Mg Mg As Ca As Mg Mg As Ca As Mg Mg As Ca As Mg Mg As Ca As Mg Mg As Ca As Mg", "substrate_atoms": 36, "positions_from_the_learned_potential_A": [[0.0, 4.14, 7.13], [5.35, 1.05, 6.87], [3.58, 4.12, 6.86], [1.81, 1.06, 6.86], [0.0, 0.0, 8.27], [-1.81, 5.19, 9.79], [-0.0, 2.05, 9.79], [1.81, 5.19, 9.79], [3.59, 2.07, 9.84], [-0.0, 0.0, 12.74], [1.79, 3.1, 12.75], [3.59, 0.0, 12.75], [5.38, 3.1, 12.75], [3.59, 2.07, 14.21], [5.38, 1.04, 15.67], [3.59, 4.14, 15.67], [1.79, 1.04, 15.67], [0.0, 4.14, 15.67], [3.59, 2.07, 18.6], [-1.79, 5.17, 18.6], [0.0, 2.07, 18.6], [1.79, 5.17, 18.6], [-0.0, 4.14, 20.06], [1.79, 3.11, 21.53], [-0.0, 6.21, 21.53], [-1.79, 3.11, 21.53], [-0.0, 0.0, 21.53], [0.01, 4.14, 24.26], [5.57, 1.29, 24.56], [3.26, 4.15, 24.57], [1.94, 0.74, 24.55], [-3.57, 6.2, 26.2], [-2.06, 4.42, 28.35], [0.81, 2.18, 28.38], [1.31, 5.79, 28.36], [3.59, 2.06, 26.89], [-3.52, 6.21, 50.74], [-2.32, 4.14, 49.99], [-1.12, 6.21, 48.13], [-3.51, 6.21, 46.33], [-2.32, 4.14, 45.45], [-3.51, 6.21, 43.56], [-2.32, 4.14, 42.69], [-1.12, 6.21, 40.86], [-3.51, 6.21, 39.04], [-2.32, 4.14, 38.16], [-3.51, 6.21, 36.27], [-2.32, 4.14, 35.44], [2.47, 0.02, 33.55], [-3.51, 6.2, 31.85], [-2.28, 4.19, 30.61], [3.65, 2.07, 50.74], [1.26, 6.21, 49.99], [-1.12, 2.07, 48.13], [3.66, 2.07, 46.33], [1.27, 6.21, 45.45], [3.66, 2.07, 43.56], [1.27, 6.21, 42.69], [-1.12, 2.07, 40.86], [3.66, 2.07, 39.04], [1.27, 6.21, 38.16], [3.66, 2.07, 36.27], [1.27, 6.21, 35.44], [-1.14, 2.06, 33.55], [3.66, 2.07, 31.72], [1.3, 6.15, 30.62], [0.07, 4.14, 50.74], [1.26, 2.07, 49.99], [2.46, 4.14, 48.13], [0.07, 4.14, 46.33], [1.27, 2.07, 45.45], [0.07, 4.14, 43.56], [1.27, 2.07, 42.69], [2.46, 4.14, 40.86], [0.07, 4.14, 39.04], [1.27, 2.07, 38.16], [0.07, 4.14, 36.27], [1.27, 2.07, 35.44], [2.48, 4.12, 33.55], [0.07, 4.14, 31.88], [1.2, 2.07, 30.63]], "relaxed_positions_A": [[0.0, 4.14, 7.13], [5.35, 1.05, 6.87], [3.58, 4.12, 6.86], [1.81, 1.06, 6.86], [0.0, 0.0, 8.27], [-1.81, 5.19, 9.79], [-0.0, 2.05, 9.79], [1.81, 5.19, 9.79], [3.59, 2.07, 9.84], [0.0, 0.0, 12.74], [1.79, 3.1, 12.75], [3.59, 0.0, 12.75], [5.38, 3.1, 12.75], [3.59, 2.07, 14.21], [5.38, 1.04, 15.67], [3.59, 4.14, 15.67], [1.79, 1.04, 15.67], [0.0, 4.14, 15.67], [3.59, 2.07, 18.6], [-1.79, 5.17, 18.6], [0.0, 2.07, 18.6], [1.79, 5.17, 18.6], [0.0, 4.14, 20.06], [1.79, 3.11, 21.53], [0.0, 6.21, 21.53], [-1.79, 3.11, 21.53], [0.0, 0.0, 21.53], [0.01, 4.14, 24.21], [5.53, 1.28, 24.54], [3.31, 4.14, 24.55], [1.95, 0.78, 24.54], [-3.57, 6.21, 26.15], [-2.05, 4.46, 28.31], [0.78, 2.16, 28.34], [1.35, 5.77, 28.33], [3.6, 2.06, 26.9], [-3.52, 6.21, 50.81], [-2.33, 4.14, 50.06], [-1.13, 6.21, 48.2], [-3.52, 6.2, 46.4], [-2.32, 4.13, 45.52], [-3.52, 6.21, 43.63], [-2.32, 4.14, 42.76], [-1.13, 6.21, 40.93], [-3.52, 6.21, 39.1], [-2.32, 4.13, 38.23], [-3.52, 6.21, 36.34], [-2.32, 4.14, 35.48], [2.47, 0.01, 33.61], [-3.52, 6.2, 31.86], [-2.28, 4.2, 30.57], [3.65, 2.07, 50.81], [1.26, 6.21, 50.06], [-1.13, 2.07, 48.2], [3.65, 2.06, 46.4], [1.26, 6.2, 45.52], [3.65, 2.07, 43.63], [1.26, 6.21, 42.76], [-1.13, 2.07, 40.93], [3.65, 2.07, 39.1], [1.26, 6.2, 38.23], [3.65, 2.07, 36.34], [1.26, 6.2, 35.48], [-1.15, 2.06, 33.61], [3.65, 2.07, 31.71], [1.3, 6.15, 30.58], [0.06, 4.14, 50.81], [1.26, 2.07, 50.06], [2.46, 4.14, 48.2], [0.07, 4.13, 46.4], [1.26, 2.06, 45.52], [0.07, 4.14, 43.63], [1.26, 2.07, 42.76], [2.46, 4.14, 40.93], [0.07, 4.14, 39.1], [1.26, 2.06, 38.23], [0.07, 4.14, 36.34], [1.26, 2.07, 35.48], [2.47, 4.12, 33.61], [0.07, 4.14, 31.88], [1.19, 2.07, 30.58]], "largest_force_eV_per_A": 0.013}, "notes_on_the_results": {"warnings": ["The slab of CaMg₂As₂ carries a field, by which its levels are put 0.20 eV higher at the interface than in its middle. The values are less sure for that.", "The joined cell has next to no gap in r²SCAN, so the offsets depend on how the states there are filled.", "The joined cell has rearranged, moving an atom of Cl in Rb₂PbCl₆ by 1.2 Å, and another search could end elsewhere."]}, "run_times": ["structure search with the learned potential PET-MAD and D3 (81 atoms): 155 s on 16 vCPUs (AMD EPYC).", "r²SCAN+rVV10 potentials and edges of a bulk crystal in our DFT code, 2 runs (5 to 9 atoms): 5 to 8 s each on 16 vCPUs (AMD EPYC).", "HSE06 band edges of a bulk crystal in our DFT code, 2 runs (5 to 9 atoms): 6 to 8 s each on 16 vCPUs (AMD EPYC).", "r²SCAN+rVV10 relaxation of a slab in our DFT code, 3 runs (36 to 81 atoms): 26 to 450 s each on 16 vCPUs (AMD EPYC, Intel Xeon).", "r²SCAN+rVV10 single point of a slab in our DFT code, 3 runs (36 to 81 atoms): 17 to 123 s each on 16 vCPUs (AMD EPYC, Intel Xeon)."]}